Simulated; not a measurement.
{"reaction": "RhF6 + SiCl3 → RhF5 + SiCl3F", "what": "Abstraction in the gas: SiCl3 takes F from Rh.", "about": "One reaction of two uncharged molecules in the gas. The first is a precursor for atomic layer or chemical vapour deposition, a fragment of one or the product of its earlier exchanges, and the other a co-reactant, etchant, by-product or radical that it may meet. Such reactions run where doses overlap, and are only analogues of those on a surface. The reaction was listed by rule, so the same pair may react faster in another way, and its molecules may never have been made. Each is taken as a monomer, though some, such as BH3 and many of Al's, dimerise. Formulas show which atoms are joined, and no multiple bonds.", "method": {"program": "PySCF 2.15.1, in Gaussian basis sets with density fitting. Elements beyond Kr have scalar-relativistic core potentials, and lighter ones no relativity.", "search": "The learned potential OrbMol-v2 searched each molecule's shapes, conformers and spins. It sought the path from random guesses with the bonds half made, and by drawing the free molecules together, and followed each saddle down on both sides. Isomers of one complex are taken to interconvert freely.", "structures": "The lowest few forms of each molecule and the lowest path's saddles were relaxed in ωB97X-D3(BJ), in def2-TZVP with def2-SVP on C and H. So were that path's intermediates, and the reactants' complex and the deepest one where the potential binds them by over 34 kJ/mol, in one whole spin. That functional also gave the harmonic vibrations (by finite differences), the dipoles, the Mayer bond orders and the Hirshfeld charges, whose free atoms are spherical, spin-restricted Hartree–Fock ones.", "energies": "Single points on those structures in def2-TZVPD, with no counterpoise correction. ωB97M-V is the main method, and each molecule has the spin that is lowest in it. Open shells are unrestricted, and so is a singlet saddle, pair's complex or molecule with a partly filled d shell, where ωB97X-D3(BJ) finds that lower. Those states were tested for stability only in that functional, from which the others start. The d⁰ molecules of Cr, Ru and Os were tested too, unless a doubt says otherwise, but are taken as open shells only where all four functionals prefer that by 8 kJ/mol or more, since exact exchange favours it. Other singlet molecules are restricted and untested. r²SCAN has no exact exchange, and usually puts barriers too low. Spin–orbit coupling is left out, but for the levels of free O, OH and halogen atoms, which are from separate first-order PBE0 runs in our DFT code.", "CCSD(T)": "On restricted Hartree–Fock orbitals with a frozen core, in def2-TZVPP, plus MP2's change on going to def2-QZVPP. It isn't extrapolated to a complete basis. Transition metals' outer s and p shells, and the d shells of Ga to Br and In to I, are correlated in these valence bases with no counterpoise correction, which overbinds their saddles and complexes (by up to 26 kJ/mol, or 39%, in a few tests in MP2).", "thermal_terms": "Ideal gases at 1 bar, of rigid rotors with unscaled harmonic vibrations, each in one conformer. The entropy of modes under about 100 cm⁻¹ is damped by Grimme's formula. All the methods share these terms.", "rates": "Transition-state theory from the free reactants over each saddle, with Eckart's tunnelling. That is in series with their meeting, as hard spheres 5 Å across, and with the products' parting, by detailed balance with such a meeting (or for a single product, with its falling apart at kT/h). They're forward rates, in the limit of high pressure, with any complex in a steady state. An error of 10 kJ/mol changes one eightfold at 300 °C. The shared entropies' error can be tenfold too, and isn't in the spread."}, "known_errors": ["Against measurements on small molecules, ωB97M-V missed three of our five marks. Its reaction enthalpies are off by 7 kJ/mol on average (8%) in 27 cases with no transition metal, which passed, and by 20 (24%) in 14 with one, which missed. Its 16 rates of abstraction are off threefold on average, which passed. Its 12 other rates are off twentyfold, and their changes between like cases by 106%, which missed. The worst are its only two of transition metals: Ti(NMe2)4 with NH3 is ten million times too slow, for no known reason, and Fe(CO)4 with H2, which changes spin, 20,000 times too fast. Its 20 activation energies are off by 7 kJ/mol (42%), which missed. In that order CCSD(T), which lacks that Ti case, is off by 6%, 16%, elevenfold, eightfold and 21%. Four more cases have no calculated rate. Nearly all the rates are of silanes and germanes, and none is of Mo, W, Ru, Rh or Ir, nor of an exchange between centres, a silylation, an addition to an oxo or a transfer of O.", "In 47 random cases with a rate, most of them small, a separate search from other random starts gave one over ten times higher in 1 (2%), by 300,000 times, and over ten times lower in 2.", "DFT refines only the potential's lowest saddle for a stage, unless that fails. "], "molecules": {"RhF6": {"spin": "quartet", "reacting_bonds": ["Rh–F 1.81 Å, order 0.90"], "charges_e": ["Rh +1.05"], "dipole_D": 0.0, "symmetry_number": 24}, "SiCl3": {"spin": "doublet", "dipole_D": 0.59, "symmetry_number": 3}, "RhF5": {"spin": "triplet", "other_spins_over_it_kJ_mol": {"singlet, as one determinant that mixes spins (⟨S²⟩ is 1.00 in ωB97M-V), so the pure spin's gap can be twice this": {"ωB97M-V": 26.6, "PW6B95-D3(BJ)": 23.0, "PBE0-D3(BJ)": 24.0, "r²SCAN-D4": 24.8}}, "charges_e": ["Rh +0.99"], "dipole_D": 1.13, "symmetry_number": 2}, "SiCl3F": {"spin": "singlet", "reacting_bonds": ["Si–F 1.58 Å, order 1.18"], "charges_e": ["Si +0.42"], "dipole_D": 0.54, "symmetry_number": 3}}, "reaction_enthalpy_at_298_K_kJ_mol": {"ωB97M-V": -499.5, "PW6B95-D3(BJ)": -460.2, "PBE0-D3(BJ)": -435.9, "r²SCAN-D4": -361.5, "CCSD(T)": -481.1, "range": "138.0 kJ/mol, 31% of their mean size", "signs": "agree"}, "of_which_zero_point_kJ_mol": 1.0, "reaction_entropy_at_298_K_J_mol_K": 17.2, "ωB97M-V_reaction_free_energy_at_1_bar_kJ_mol": {"100 °C": -505.9, "200 °C": -507.5, "300 °C": -509.0, "400 °C": -510.5}, "paths": [{"whole_spin": "triplet", "tries": 72, "path": "The lowest found. A lower one may exist.", "stages": [{"no_barrier": "On the potential the free reactants can fall together into the products' complex with no barrier. ωB97X-D3(BJ) single points at 19 places on that approach, from -382 to -553 kJ/mol over those molecules in their lowest spins, show none over 4 kJ/mol, though one between two of them wouldn't show, and that functional and basis tend to bind more than ωB97M-V does."}], "lowest_complexes_found": [{"what": "the products' complex", "enthalpy_over_the_free_reactants_at_298_K_kJ_mol": {"ωB97M-V": -563.1, "PW6B95-D3(BJ)": -520.5, "PBE0-D3(BJ)": -491.7, "r²SCAN-D4": -428.3, "range": "134.8 kJ/mol, 27% of their mean size", "signs": "agree"}, "entropy_at_298_K_J_mol_K": -154.7, "parting": ["Rh–F 2.17 Å, order 0.21"], "forming": ["Si–F 1.64 Å, order 0.87"], "charge_on_the_first_reactants_atoms_e": -0.3, "spin_on_them": 2.0}]}], "rates": {"no_saddle": "The methods enter only by the reaction's free energy, so their agreement says nothing of the rate's error.", "°C": [100, 200, 300, 400], "log10_rate_constant_cm3_per_molecule_and_s": {"hard spheres": [-9.6, -9.6, -9.5, -9.5]}, "ωB97M-V_log10_chance_per_collision": [0.0, 0.0, 0.0, 0.0], "ωB97M-V_limited_at_300_°C_by": "the reactants' meeting, so this is only a ceiling, and the need to line up can make the real rate far lower"}, "run_times": ["search over shapes, conformers and spins, with the learned potential OrbMol-v2, 4 runs (4 to 7 atoms): 13 to 36 s each on 4 vCPUs (AMD EPYC, Intel Xeon).", "ωB97X-D3(BJ) relaxations and vibrations, and single points in four functionals, in PySCF, 2 runs (6 to 7 atoms): 3,506 to 8,030 s each on 16 vCPUs (AMD EPYC, Intel Xeon).", "ωB97X-D3(BJ) relaxations and vibrations, and single points in four functionals, in PySCF (4 atoms): 217 s on 4 vCPUs (AMD EPYC).", "ωB97X-D3(BJ) relaxations and vibrations, and single points in four functionals, in PySCF (5 atoms): 98 s on 8 vCPUs (AMD EPYC).", "search for a reaction's path, with the learned potential OrbMol-v2 (11 atoms): 98 s on 16 vCPUs (Intel Xeon).", "ωB97X-D3(BJ) single points along a path, in PySCF (11 atoms): 9,711 s on 16 vCPUs (AMD EPYC).", "ωB97X-D3(BJ) relaxation of a complex, its vibrations, and single points in four functionals, in PySCF (11 atoms): 3,319 s on 16 vCPUs (AMD EPYC).", "CCSD(T) in a triple-zeta basis, and MP2 in that and a quadruple-zeta one, in PySCF, 2 runs (6 to 7 atoms): 3,492 to 4,445 s each on 16 vCPUs (AMD EPYC).", "CCSD(T) in a triple-zeta basis, and MP2 in that and a quadruple-zeta one, in PySCF, 2 runs (4 to 5 atoms): 212 to 302 s each on 8 vCPUs (AMD EPYC)."]}